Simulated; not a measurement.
{"series": "Crystals of P and Zr", "what_changes": "the composition, and with it the structure", "about": "These values are gathered from the members' own records, and the series may have further members that aren't given here. A pair of members is compared in the methods that have both. The methods disagree on it if two put it in opposite orders, each by more than any stated margin, and it's otherwise too close to tell if one is within that margin. Signs are counted likewise. A percentage is null where the mean size is within the margin. Agreement between methods doesn't show that they're right.", "quantities": [{"quantity": "the static energy of formation from the elements, in eV an atom", "methods_and_checks": ["Plane-wave PAW DFT, with no Hubbard U or spin–orbit coupling. rev-vdW-DF2 made the structures, and the other functionals are single points on those. Each energy had a search for lower electronic states, and is extrapolated to no smearing. optB88-vdW is close kin to rev-vdW-DF2, so their agreement shows little, and RPBE has no dispersion, which leaves layered and molecular crystals strained or unbound. P is counted from black phosphorus. This sort of solid hasn't been checked against measurements here."], "members": [{"member": "ZrP2 in Pnma (62)", "rev-vdW-DF2": -1.052, "r²SCAN+rVV10": -1.122, "optB88-vdW": -1.021, "RPBE": -0.984}, {"member": "ZrP in P6_3/mmc (194)", "rev-vdW-DF2": -1.46, "r²SCAN+rVV10": -1.585, "optB88-vdW": -1.457, "RPBE": -1.407}, {"member": "Zr7P4 in C2/m (12)", "rev-vdW-DF2": -1.224, "r²SCAN+rVV10": -1.319, "optB88-vdW": -1.196, "RPBE": -1.178}, {"member": "Zr2P in Cmmm (65)", "rev-vdW-DF2": -1.132, "r²SCAN+rVV10": -1.221, "optB88-vdW": -1.106, "RPBE": -1.088}, {"member": "Zr3P in P4_2/n (86)", "rev-vdW-DF2": -0.905, "r²SCAN+rVV10": -0.974, "optB88-vdW": -0.88, "RPBE": -0.867}], "agreement": {"margin": 0.01, "all methods": {"on_each_member's_sign": {"agree": 5, "disagree": 0}, "on_each_pair's_order": {"agree": 10, "disagree": 0}}, "r²SCAN+rVV10 against rev-vdW-DF2": {"on_each_member's_sign": {"agree": 5, "disagree": 0}, "on_each_pair's_order": {"agree": 10, "disagree": 0}, "mean_difference": -0.0896, "mean_absolute_difference_as_percent_of_the_mean_size": 7.8, "mean_absolute_difference_in_changes_between_members_as_percent_of_their_mean_size": 10.7}, "optB88-vdW against rev-vdW-DF2": {"on_each_member's_sign": {"agree": 5, "disagree": 0}, "on_each_pair's_order": {"agree": 10, "disagree": 0}, "mean_difference": 0.0226, "mean_absolute_difference_as_percent_of_the_mean_size": 2.0, "mean_absolute_difference_in_changes_between_members_as_percent_of_their_mean_size": 4.6}, "RPBE against rev-vdW-DF2": {"on_each_member's_sign": {"agree": 5, "disagree": 0}, "on_each_pair's_order": {"agree": 10, "disagree": 0}, "mean_difference": 0.0498, "mean_absolute_difference_as_percent_of_the_mean_size": 4.3, "mean_absolute_difference_in_changes_between_members_as_percent_of_their_mean_size": 5.4}}}]}